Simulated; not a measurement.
{"material": "amorphous Ge₉Ga₈S₄₆.₅Te₃₆.₅", "family": "chalcogenide glasses", "design": {"Ge": 9, "As": 0, "Sb": 0, "Si": 0, "Ga": 8, "chalcogens": {"S": 56, "Te": 44}}, "nominal_atomic_percent": {"Ge": 9, "Ga": 8, "S": 46.48, "Te": 36.52}, "method": "One small cell of this glass, which a learned potential quenched from the melt. r²SCAN-D3 in the DFT code relaxed the atoms without spin, in a cell whose volume the potential had set, and HSE06 was run on the result. A gap lies between a cell's highest filled and lowest empty levels at Γ. The gap without tail states leaves about four orbitals per hundred atoms out of each band. The formation energy is from the elements' crystals, with no correction. The quench is many orders of magnitude faster than any real melt's, and the glass has no hydrogen or pores, so a deposited film may be denser or lighter. This composition may crystallise or unmix when it is really melted. In tests r²SCAN-D3 lowered the potential's resting cells by 20 to 75 meV/atom, so the potential's structures are approximate.", "check_against_measurements": "None of these values has been checked against measurements.", "atoms_in_the_cell": {"Ga": 6, "Ge": 8, "S": 37, "Te": 29}, "shows_crystalline_order": false, "formation_energy_ev_per_atom": -0.146, "r2scan_gap_ev": 0.201, "r2scan_gap_without_tail_states_ev": 1.231, "hse06_gap_ev": 0.28, "hse06_gap_without_tail_states_ev": 1.675, "relaxation": {"converged": true, "steps": 28, "energy_change_ev": -3.19, "largest_force_left_ev_per_angstrom": 0.04}, "structure_from_the_learned_potential": {"cubic_cell_side_angstrom": 13.369, "positions_angstrom": {"Ga": [[4.548, 4.535, 5.121], [5.566, 8.136, 10.421], [13.084, 5.208, 10.533], [4.929, 12.66, 0.786], [7.59, 2.125, 6.043], [3.342, 11.131, 10.423]], "Ge": [[6.26, 7.173, 0.214], [7.731, 5.719, 6.24], [3.969, 9.435, 1.233], [6.973, 6.421, 3.534], [2.19, 11.792, 2.523], [5.013, 10.237, 7.695], [7.549, 12.059, 6.126], [1.69, 10.898, 7.483]], "S": [[9.705, 3.424, 1.67], [13.091, 10.571, 6.444], [10.962, 6.083, 10.623], [3.062, 9.143, 7.411], [4.039, 7.339, 0.482], [0.344, 5.183, 8.326], [6.277, 4.008, 6.73], [7.278, 0.415, 7.492], [7.464, 7.901, 1.967], [11.211, 11.713, 9.704], [5.332, 5.061, 3.026], [6.556, 7.464, 5.479], [3.741, 9.029, 3.482], [8.273, 12.626, 4.064], [3.622, 9.041, 11.145], [0.672, 0.004, 2.617], [6.501, 8.792, 8.456], [1.253, 6.49, 11.669], [9.757, 3.667, 13.058], [5.785, 10.583, 0.698], [7.189, 8.38, 12.0], [9.096, 10.641, 6.916], [1.235, 11.412, 9.574], [8.75, 5.249, 4.291], [5.408, 5.832, 10.011], [3.13, 6.027, 6.065], [10.268, 0.18, 13.336], [2.106, 10.547, 0.635], [12.061, 8.452, 13.283], [6.466, 4.948, 0.016], [2.057, 10.095, 4.02], [9.063, 6.176, 7.903], [2.504, 12.562, 6.231], [4.949, 11.981, 9.076], [4.092, 12.846, 2.883], [5.662, 10.945, 5.676], [12.841, 3.161, 11.572]], "Te": [[0.107, 1.598, 9.915], [8.257, 12.938, 12.111], [3.065, 13.129, 12.296], [10.78, 6.021, 12.997], [1.328, 2.594, 6.173], [4.663, 1.7, 10.889], [12.283, 8.684, 7.664], [10.248, 2.734, 5.702], [11.461, 0.261, 6.302], [8.992, 10.875, 9.337], [7.034, 1.282, 3.651], [0.758, 5.224, 1.405], [7.278, 4.813, 11.12], [10.086, 9.76, 3.901], [2.921, 0.984, 7.817], [11.918, 11.87, 3.107], [2.77, 5.304, 8.339], [3.286, 2.395, 4.292], [12.646, 6.757, 5.637], [11.903, 7.83, 3.182], [3.135, 3.886, 11.575], [2.499, 3.132, 0.818], [0.194, 8.645, 11.49], [12.983, 4.004, 3.624], [10.844, 0.773, 9.142], [11.4, 11.424, 0.414], [6.634, 1.26, 0.238], [11.691, 2.011, 2.174], [10.031, 3.856, 8.327]]}}, "structure_relaxed_by_dft": {"cubic_cell_side_angstrom": 13.369, "positions_angstrom": {"Ga": [[4.636, 4.521, 5.285], [5.509, 7.987, 10.382], [12.946, 5.273, 10.352], [5.283, 12.339, 0.974], [7.696, 2.158, 6.208], [3.435, 11.038, 10.544]], "Ge": [[6.283, 6.836, 0.162], [7.864, 5.707, 6.334], [4.072, 9.241, 1.448], [7.171, 6.168, 3.566], [2.189, 11.709, 2.539], [5.005, 10.376, 7.755], [7.546, 12.172, 6.212], [1.674, 11.306, 7.678]], "S": [[9.2, 3.469, 1.293], [13.079, 10.862, 6.648], [11.018, 6.429, 10.835], [2.97, 9.49, 7.442], [4.145, 7.125, 0.743], [0.056, 5.076, 8.121], [6.402, 4.011, 6.885], [7.458, 0.489, 7.683], [7.801, 7.295, 1.787], [10.99, 11.433, 9.667], [5.546, 4.726, 3.21], [6.68, 7.355, 5.428], [3.664, 9.055, 3.683], [8.07, 12.832, 4.132], [3.61, 8.914, 11.149], [0.558, 13.185, 2.349], [6.379, 8.754, 8.415], [1.245, 6.35, 11.497], [9.837, 4.07, 12.853], [5.985, 10.208, 1.021], [7.223, 7.949, 11.898], [9.028, 10.59, 6.824], [1.332, 11.675, 9.812], [8.966, 5.163, 4.467], [5.049, 5.736, 9.975], [3.341, 6.104, 6.234], [10.536, 0.5, 12.338], [2.294, 10.402, 0.672], [12.539, 8.685, 13.285], [6.212, 4.573, 13.188], [1.909, 10.07, 4.049], [9.26, 5.992, 8.02], [2.404, 12.943, 6.392], [5.056, 11.959, 9.302], [4.075, 12.773, 2.879], [5.602, 11.175, 5.792], [12.623, 3.168, 11.167]], "Te": [[1.339, 2.144, 10.641], [8.234, 0.515, 11.555], [3.36, 12.797, 12.56], [11.027, 6.432, 13.22], [0.714, 3.09, 5.298], [4.651, 1.374, 10.983], [12.248, 8.846, 7.683], [10.364, 2.709, 6.042], [11.593, 0.202, 6.548], [8.745, 10.584, 9.216], [6.785, 1.546, 3.908], [0.241, 5.154, 0.747], [6.892, 4.508, 10.881], [9.708, 9.408, 3.502], [2.435, 1.903, 7.411], [11.81, 11.859, 2.275], [2.524, 5.092, 8.268], [3.309, 2.343, 4.515], [12.792, 7.022, 5.673], [12.153, 8.381, 3.362], [3.305, 3.547, 12.212], [2.417, 2.829, 1.335], [0.384, 8.622, 11.279], [12.279, 4.424, 3.076], [11.374, 0.45, 9.355], [11.319, 11.594, 12.924], [7.209, 0.707, 0.736], [10.96, 2.079, 2.328], [9.81, 3.666, 8.68]]}}, "run_times": ["a learned potential's quench at 0.5 K/ps in LAMMPS, 4 melts to a run, 4 runs (400 atoms): 4,258 to 5,428 s each on 4 vCPUs (AMD EPYC, Intel Xeon).", "a learned potential's quench of 6 small cells in LAMMPS (79 atoms): 326 s on 4 vCPUs (AMD EPYC).", "r²SCAN-D3 relaxation, 6 runs (79 to 83 atoms): 118 to 317 s each on 16 vCPUs (AMD EPYC, Intel Xeon).", "r²SCAN-D3 single point, 6 runs (79 to 83 atoms): 8 to 37 s each on 16 vCPUs (AMD EPYC, Intel Xeon).", "HSE06 single point, 6 runs (79 to 83 atoms): 19 to 37 s each on 16 vCPUs (AMD EPYC, Intel Xeon)."]}